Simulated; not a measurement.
{"series": "Thermal ALD on Al₃Ta(110) from Ta(N(CH3)2)5", "what_changes": "the co-reactant", "about": "These values are gathered from the members' own records, and the series may have further members that aren't given here. A pair of members is compared in the methods that have both. The methods disagree on it if two put it in opposite orders, each by more than any stated margin, and it's otherwise too close to tell if one is within that margin. Signs are counted likewise. A percentage is null where the mean size is within the margin. Agreement between methods doesn't show that they're right.", "quantities": [{"quantity": "the width of the film's window of self-limited growth up to 400 °C, in K (25 for each temperature in it)", "methods_and_checks": ["Our own mean-field simulations of thermal ALD on one face of the film, every 25 °C from 50 to 650 °C, with rate constants from plane-wave DFT: rev-vdW-DF2's structures and vibrations, and each functional's single points. Doses are 10 Pa of the precursor for 2 s and 100 Pa of each co-reactant for 10 s. optB88-vdW is close kin to rev-vdW-DF2, and RPBE has no dispersion, which can give a molecule a false barrier to landing. The model has only the film's own surface and buries free carbon only where a quantity says so, so it can miss the decomposition that ends a real window. It assumes that by-products never return, so that an uphill cycle can run, that a dose of Si or B limits itself, and that just one layer of a compound film can react in a cycle, and mixes freely. It also assumes that H and a co-reactant's own species don't crowd the precursor's, though in DFT's layers they do. Many windows rest on that, so a note gives rev-vdW-DF2's value with shared crowding where it differs. Each cycle has its own list of steps, whose choice can change a carbon-bearing precursor's growth hundreds of times, and decide whether there is any. A full layer can jam, since a step's products need their whole size in it, which can give a false lack of growth. Growth can be very sensitive to those sizes: making one residue 7% smaller cut one cycle's a hundredfold, and giving fragments that differ only in H their own sizes, in place of one, moved some onsets by over 200 K, in several functionals alike. Growth counts as the film's where it's near its composition, the precursor doesn't go on depositing with its residues, and no one foreign solid stays favoured, with over one atom a nm² of its foreign elements on the face, through all the doses (in unlimited growth, the precursor's) of the last cycle, or of most of the last ones where they swing. One usually is after some dose, so a real film may be impure. Growth doesn't count as self-limited where a longer dose of the precursor, or of a co-reactant with Al or Zn, was found to raise the deposit steeply, to several layers. All four functionals put every checked deposition from a halide, a carbonyl or RuO4 too far uphill, by about half of its enthalpy's mean size, so a lack of growth, or etching, may be false even where they agree. This model missed our pass mark against published processes (70% of each outcome right, and temperatures within 50 K, better than guessing their median and 75% in order). So did an earlier version, whose cases guided its changes. It ran at its own doses, on flat faces, and is fitted to no case, but wasn't built blind to any. Growth counted, self-limited or not, at any temperature that the paper tried, unless one foreign solid stayed favoured. The figures are rev-vdW-DF2's. Its new cases are too few for a pass. Of 6 processes that grew the metal, it grew it in 3, but all of those are just old cases with one more dose. In 6 that grew an oxide or a nitride, it grew no metal, but nothing else either. For 7 precursors, its temperatures of decomposition were a mean 219 K from the published ones (42% of the absolute temperature; +162 K with its sign), or 120 K (23%; +40 K) if their carbon can become graphite, against 85 K for guessing their median. Many of the published ones are only upper bounds, and one is disputed. On the old cases, which are no test of the changes, it grew the metal in 19 of the 24 that did (RPBE in 4, and rev-vdW-DF2 in 2 if every adsorbate crowds every other), and wrongly in 3 of the 11 that didn't. It was off by 78 K (16%; +58 K) in 18 lowest reported temperatures of growth, against 47 K for guessing, and by 267 K (50%; +255 K) in 8 of decomposition, or 126 K (24%; +37 K) with graphite, against 86 K. Temperatures outside 50 to 650 °C count as those ends, and without graphite 9 of the 15 precursors didn't decompose below 650 °C. Most of the processes that grew the metal burn the ligands of Ru, Rh or Ir, and none confirms the model's growth from a chloride, or of a silicide or an aluminide. The model also missed our pass mark on published processes for Co, Cu, Ni, Pt, W and four nitrides, with no silicide or aluminide among them. They were listed beforehand, but the model was then changed after runs on closely related cycles, and a few weren't calculated. In rev-vdW-DF2 it grew the metal in 13 of 15 that did (7 if every adsorbate crowds every other, and 4 in RPBE), though two of those were only a Cu precursor's own decomposition. The count stayed at 13 until more of nitrogen's steps were added, which made it 14, but that came after these results had been seen, so the gain is no test. It grew the metal in just 2 of 12 more that had been set aside as poorer tests. It grew a conducting nitride in 2 of 10 that did, and only from 450 °C. Of 28 that gave an oxide, another nitride or nothing, it wrongly grew the conductor in 11 (4 with that crowding), and nothing in 14. With O₂ or O₃ as the only co-reactant, all 12 processes of Co, Cu, Ni and W really gave oxides, but it gave the metal in 7. It was off by a mean 122 K (23% of the absolute temperature; +89 K with its sign) in 11 lowest reported temperatures of growth, most of all on the nitrides, against 79 K for guessing their median. In 11 temperatures of decomposition, many only bounds and none on Cu or Ni, it was off by 264 K (51%; +264 K), or 135 K (26%; +84 K) with graphite, against 66 K. Those figures count as 650 °C the 2 that didn't grow below that, and the 7 that didn't decompose (1 with graphite)."], "members": [{"member": "Al(C2H5)3", "note": "Any metal from the precursor by itself grows at this compound face's rates, though it would soon cover the face, so such growth may be false. The precursor's carbon has no sink in the model's main runs, so any that stays shuts the face, and limits the growth by assumption. A lack of deposition by the precursor alone, or a window's upper end, is therefore no sign that it's stable. In the other limit, if its carbon can also become graphite with no barrier, which may be too easy, the precursor alone still stops up to 650 °C in rev-vdW-DF2. Other residues, or fragments that don't reach bare C, can still shut the face, so that is no sign of stability either.", "rev-vdW-DF2": 0.0, "r²SCAN+rVV10": 0.0, "optB88-vdW": 0.0, "RPBE": 0.0}, {"member": "Al(CH3)2Cl and then H2", "note": "Any metal from the precursor by itself grows at this compound face's rates, though it would soon cover the face, so such growth may be false. The precursor's carbon has no sink in the model's main runs, so any that stays shuts the face, and limits the growth by assumption. A lack of deposition by the precursor alone, or a window's upper end, is therefore no sign that it's stable. In the other limit, if its carbon can also become graphite with no barrier, which may be too easy, the precursor alone still stops up to 650 °C in rev-vdW-DF2. Other residues, or fragments that don't reach bare C, can still shut the face, so that is no sign of stability either.", "rev-vdW-DF2": 0.0, "r²SCAN+rVV10": 0.0, "optB88-vdW": 0.0, "RPBE": 0.0}, {"member": "Al(CH3)3", "note": "Any metal from the precursor by itself grows at this compound face's rates, though it would soon cover the face, so such growth may be false. The precursor's carbon has no sink in the model's main runs, so any that stays shuts the face, and limits the growth by assumption. A lack of deposition by the precursor alone, or a window's upper end, is therefore no sign that it's stable. In the other limit, if its carbon can also become graphite with no barrier, which may be too easy, the precursor alone still stops up to 650 °C in rev-vdW-DF2. Other residues, or fragments that don't reach bare C, can still shut the face, so that is no sign of stability either.", "rev-vdW-DF2": 0.0, "r²SCAN+rVV10": 0.0, "optB88-vdW": 0.0, "RPBE": 0.0}, {"member": "Al(CH3)3 and then H2", "note": "Any metal from the precursor by itself grows at this compound face's rates, though it would soon cover the face, so such growth may be false. The precursor's carbon has no sink in the model's main runs, so any that stays shuts the face, and limits the growth by assumption. A lack of deposition by the precursor alone, or a window's upper end, is therefore no sign that it's stable. In the other limit, if its carbon can also become graphite with no barrier, which may be too easy, the precursor alone still stops up to 650 °C in rev-vdW-DF2. Other residues, or fragments that don't reach bare C, can still shut the face, so that is no sign of stability either.", "rev-vdW-DF2": 0.0, "r²SCAN+rVV10": 0.0, "optB88-vdW": 0.0, "RPBE": 0.0}, {"member": "Al(CH3CH(CH2)CH3)3", "note": "Any metal from the precursor by itself grows at this compound face's rates, though it would soon cover the face, so such growth may be false. The precursor's carbon has no sink in the model's main runs, so any that stays shuts the face, and limits the growth by assumption. A lack of deposition by the precursor alone, or a window's upper end, is therefore no sign that it's stable. In the other limit, if its carbon can also become graphite with no barrier, which may be too easy, the precursor alone still stops up to 650 °C in rev-vdW-DF2. Other residues, or fragments that don't reach bare C, can still shut the face, so that is no sign of stability either. Near or below the simulated amounts of H*, DFT's layers rebuild the face or react, so their saturation is unsure, and a real face may go on reacting.", "rev-vdW-DF2": 0.0, "r²SCAN+rVV10": 0.0, "optB88-vdW": 0.0, "RPBE": 0.0}, {"member": "Al(N(CH3)2)3 and then H2", "note": "Any metal from the precursor by itself grows at this compound face's rates, though it would soon cover the face, so such growth may be false. The precursor's carbon has no sink in the model's main runs, so any that stays shuts the face, and limits the growth by assumption. A lack of deposition by the precursor alone, or a window's upper end, is therefore no sign that it's stable. In the other limit, if its carbon can also become graphite with no barrier, which may be too easy, the precursor alone still stops up to 650 °C in rev-vdW-DF2. Other residues, or fragments that don't reach bare C, can still shut the face, so that is no sign of stability either. Growth counts as self-limited at 425 °C in optB88-vdW, but may not be saturated, since at up to 100 K less the deposit rises steeply with a longer dose. Near or below the simulated amounts of N*, DFT's layers rebuild the face or react, so their saturation is unsure, and a real face may go on reacting.", "rev-vdW-DF2": 0.0, "r²SCAN+rVV10": 0.0, "optB88-vdW": 0.0, "RPBE": 0.0}, {"member": "AlCl3 and then H2", "note": "Any metal from the precursor by itself grows at this compound face's rates, though it would soon cover the face, so such growth may be false. The precursor's carbon has no sink in the model's main runs, so any that stays shuts the face, and limits the growth by assumption. A lack of deposition by the precursor alone, or a window's upper end, is therefore no sign that it's stable. In the other limit, if its carbon can also become graphite with no barrier, which may be too easy, the precursor alone still stops up to 650 °C in rev-vdW-DF2. Other residues, or fragments that don't reach bare C, can still shut the face, so that is no sign of stability either.", "rev-vdW-DF2": 0.0, "r²SCAN+rVV10": 0.0, "optB88-vdW": 0.0, "RPBE": 0.0}, {"member": "AlH(CH3)2", "note": "Any metal from the precursor by itself grows at this compound face's rates, though it would soon cover the face, so such growth may be false. The precursor's carbon has no sink in the model's main runs, so any that stays shuts the face, and limits the growth by assumption. A lack of deposition by the precursor alone, or a window's upper end, is therefore no sign that it's stable. In the other limit, if its carbon can also become graphite with no barrier, which may be too easy, the precursor alone still stops up to 650 °C in rev-vdW-DF2. Other residues, or fragments that don't reach bare C, can still shut the face, so that is no sign of stability either.", "rev-vdW-DF2": 0.0, "r²SCAN+rVV10": 0.0, "optB88-vdW": 0.0, "RPBE": 0.0}, {"member": "AlH3(N(CH3)3)", "note": "Any metal from the precursor by itself grows at this compound face's rates, though it would soon cover the face, so such growth may be false. The precursor's carbon has no sink in the model's main runs, so any that stays shuts the face, and limits the growth by assumption. A lack of deposition by the precursor alone, or a window's upper end, is therefore no sign that it's stable. In the other limit, if its carbon can also become graphite with no barrier, which may be too easy, the precursor alone still stops up to 650 °C in rev-vdW-DF2. Other residues, or fragments that don't reach bare C, can still shut the face, so that is no sign of stability either. Near or below the simulated amounts of H*, DFT's layers rebuild the face or react, so their saturation is unsure, and a real face may go on reacting.", "rev-vdW-DF2": 0.0, "r²SCAN+rVV10": 0.0, "optB88-vdW": 0.0, "RPBE": 0.0}, {"member": "AlI3 and then H2", "note": "Any metal from the precursor by itself grows at this compound face's rates, though it would soon cover the face, so such growth may be false. The precursor's carbon has no sink in the model's main runs, so any that stays shuts the face, and limits the growth by assumption. A lack of deposition by the precursor alone, or a window's upper end, is therefore no sign that it's stable. In the other limit, if its carbon can also become graphite with no barrier, which may be too easy, the precursor alone still stops up to 650 °C in rev-vdW-DF2. Other residues, or fragments that don't reach bare C, can still shut the face, so that is no sign of stability either.", "rev-vdW-DF2": 0.0, "r²SCAN+rVV10": 0.0, "optB88-vdW": 0.0, "RPBE": 0.0}], "agreement": {"margin": 25.0, "all methods but RPBE": {"on_each_member's_sign": {"agree": 0, "disagree": 0, "too_close_to_tell": 10}, "on_each_pair's_order": {"agree": 0, "disagree": 0, "too_close_to_tell": 45}}, "all methods": {"on_each_member's_sign": {"agree": 0, "disagree": 0, "too_close_to_tell": 10}, "on_each_pair's_order": {"agree": 0, "disagree": 0, "too_close_to_tell": 45}}, "r²SCAN+rVV10 against rev-vdW-DF2": {"on_each_member's_sign": {"agree": 0, "disagree": 0, "too_close_to_tell": 10}, "on_each_pair's_order": {"agree": 0, "disagree": 0, "too_close_to_tell": 45}, "mean_difference": 0.0, "mean_absolute_difference_as_percent_of_the_mean_size": null, "mean_absolute_difference_in_changes_between_members_as_percent_of_their_mean_size": null}, "optB88-vdW against rev-vdW-DF2": {"on_each_member's_sign": {"agree": 0, "disagree": 0, "too_close_to_tell": 10}, "on_each_pair's_order": {"agree": 0, "disagree": 0, "too_close_to_tell": 45}, "mean_difference": 0.0, "mean_absolute_difference_as_percent_of_the_mean_size": null, "mean_absolute_difference_in_changes_between_members_as_percent_of_their_mean_size": null}, "RPBE against rev-vdW-DF2": {"on_each_member's_sign": {"agree": 0, "disagree": 0, "too_close_to_tell": 10}, "on_each_pair's_order": {"agree": 0, "disagree": 0, "too_close_to_tell": 45}, "mean_difference": 0.0, "mean_absolute_difference_as_percent_of_the_mean_size": null, "mean_absolute_difference_in_changes_between_members_as_percent_of_their_mean_size": null}}}]}